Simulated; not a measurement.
{"series": "Pt in conducting carbides, between the sites", "what_changes": "the host", "about": "These values are gathered from the members' own records, and the series may have further members that aren't given here. A pair of members is compared in the methods that have both. The methods disagree on it if two put it in opposite orders, each by more than any stated margin, and it's otherwise too close to tell if one is within that margin. Signs are counted likewise. A percentage is null where the mean size is within the margin. Agreement between methods doesn't show that they're right.", "quantities": [{"quantity": "the solution energy from the guest's element, in eV", "methods_and_checks": [{"for": ["TiC", "Ti₂AlC", "Ti₃SiC₂", "V₂AlC", "ZrC", "NbC", "Mo₂C", "hexagonal MoC", "HfC", "TaC", "Ta₂AlC", "Ta₂C", "WC", "W₂C"], "about": "Calculated in the DFT code at 0 K, at r²SCAN's structures, which began from a learned potential's search. The other methods are single points. These solution energies haven't been checked against measurements."}, {"for": ["VC"], "about": "The other methods are single points. These solution energies haven't been checked against measurements."}], "members": [{"member": "TiC", "note": "In its lowest form the guest has taken a host atom's site, and pushed that atom out.", "r²SCAN": 6.93, "PBEsol": 6.87, "RPBE": 6.51, "optB86b-vdW": 6.9}, {"member": "Ti₂AlC", "r²SCAN": -0.93, "PBEsol": -0.67, "RPBE": -0.74, "optB86b-vdW": -0.72}, {"member": "Ti₃SiC₂", "r²SCAN": -0.16, "PBEsol": 0.14, "RPBE": 0.03, "optB86b-vdW": 0.21}, {"member": "VC"}, {"member": "V₂AlC", "r²SCAN": 1.66, "PBEsol": 1.78, "RPBE": 1.55, "optB86b-vdW": 1.64}, {"member": "ZrC", "note": "In its lowest form the guest has taken a host atom's site, and pushed that atom out.", "r²SCAN": 5.82, "PBEsol": 5.83, "RPBE": 5.62, "optB86b-vdW": 5.93}, {"member": "NbC", "note": "In its lowest form the guest has taken a host atom's site, and pushed that atom out. Its own record lists a doubt.", "r²SCAN": 7.26, "PBEsol": 7.18, "RPBE": 7.02, "optB86b-vdW": 7.23}, {"member": "Mo₂C", "note": "A structure with a host atom further away lies about 0.3 eV lower, and isn't counted. Its own record lists a doubt.", "r²SCAN": 5.41, "PBEsol": 5.57, "RPBE": 5.41, "optB86b-vdW": 5.36}, {"member": "hexagonal MoC", "note": "In its lowest form the guest has taken a host atom's site, and pushed that atom out.", "r²SCAN": 9.85, "PBEsol": 9.74, "RPBE": 9.51, "optB86b-vdW": 9.7}, {"member": "HfC", "note": "In its lowest form the guest has taken a host atom's site, and pushed that atom out.", "r²SCAN": 7.04, "PBEsol": 6.9, "RPBE": 6.66, "optB86b-vdW": 6.98}, {"member": "TaC", "note": "In its lowest form the guest has taken a host atom's site, and pushed that atom out.", "r²SCAN": 8.72, "PBEsol": 8.71, "RPBE": 8.43, "optB86b-vdW": 8.62}, {"member": "Ta₂AlC", "r²SCAN": -0.22, "PBEsol": -0.11, "RPBE": -0.11, "optB86b-vdW": -0.11}, {"member": "Ta₂C", "r²SCAN": 5.36, "PBEsol": 4.98, "RPBE": 5.02, "optB86b-vdW": 4.99}, {"member": "WC", "note": "In its lowest form the guest has taken a host atom's site, and pushed that atom out.", "r²SCAN": 11.98, "PBEsol": 11.66, "RPBE": 11.48, "optB86b-vdW": 11.67}, {"member": "W₂C", "r²SCAN": 4.46, "PBEsol": 4.52, "RPBE": 4.54, "optB86b-vdW": 4.32}]}, {"quantity": "the migration barrier as an interstitial, along the easiest direction, in eV", "methods_and_checks": [{"for": ["TiC", "Ti₂AlC", "Ti₃SiC₂", "V₂AlC", "ZrC", "NbC", "Mo₂C", "hexagonal MoC", "HfC", "TaC", "Ta₂AlC", "Ta₂C", "WC", "W₂C"], "about": "Calculated in the DFT code at 0 K, at r²SCAN's structures, which began from a learned potential's search. The other methods are single points. Interstitials' barriers in compounds haven't been checked against measurements."}, {"for": ["VC"], "about": "The other methods are single points. Interstitials' barriers in compounds haven't been checked against measurements."}], "members": [{"member": "TiC", "note": "In its lowest form the guest has taken a host atom's site, and pushed that atom out.", "r²SCAN": 2.92, "PBEsol": 3.16, "RPBE": 2.9, "optB86b-vdW": 3.02}, {"member": "Ti₂AlC", "r²SCAN": 0.46, "PBEsol": 0.43, "RPBE": 0.42, "optB86b-vdW": 0.41}, {"member": "Ti₃SiC₂", "r²SCAN": 0.23, "PBEsol": 0.22, "RPBE": 0.19, "optB86b-vdW": 0.2}, {"member": "VC"}, {"member": "V₂AlC", "r²SCAN": 0.34, "PBEsol": 0.31, "RPBE": 0.3, "optB86b-vdW": 0.28}, {"member": "ZrC", "note": "In its lowest form the guest has taken a host atom's site, and pushed that atom out.", "r²SCAN": 2.48, "PBEsol": 2.71, "RPBE": 2.52, "optB86b-vdW": 2.55}, {"member": "NbC", "note": "In its lowest form the guest has taken a host atom's site, and pushed that atom out. Its own record lists a doubt.", "r²SCAN": 2.89, "PBEsol": 3.39, "RPBE": 3.03, "optB86b-vdW": 3.15}, {"member": "Mo₂C", "note": "A structure with a host atom further away lies about 0.3 eV lower, and isn't counted. Its own record lists a doubt.", "r²SCAN": 0.95, "PBEsol": 0.87, "RPBE": 0.9, "optB86b-vdW": 0.85}, {"member": "hexagonal MoC", "note": "In its lowest form the guest has taken a host atom's site, and pushed that atom out.", "r²SCAN": 1.69, "PBEsol": 1.77, "RPBE": 1.63, "optB86b-vdW": 1.71}, {"member": "HfC", "note": "In its lowest form the guest has taken a host atom's site, and pushed that atom out.", "r²SCAN": 2.54, "PBEsol": 2.79, "RPBE": 2.56, "optB86b-vdW": 2.62}, {"member": "TaC", "note": "In its lowest form the guest has taken a host atom's site, and pushed that atom out.", "r²SCAN": 2.7, "PBEsol": 2.94, "RPBE": 2.74, "optB86b-vdW": 2.84}, {"member": "Ta₂AlC", "r²SCAN": 0.64, "PBEsol": 0.62, "RPBE": 0.56, "optB86b-vdW": 0.58}, {"member": "Ta₂C", "note": "Its own record lists a doubt.", "r²SCAN": 3.75, "PBEsol": 3.64, "RPBE": 3.5, "optB86b-vdW": 3.53}, {"member": "WC", "note": "In its lowest form the guest has taken a host atom's site, and pushed that atom out.", "r²SCAN": 1.83, "PBEsol": 1.75, "RPBE": 1.7, "optB86b-vdW": 1.74}, {"member": "W₂C", "r²SCAN": 1.68, "PBEsol": 1.63, "RPBE": 1.54, "optB86b-vdW": 1.59}]}]}